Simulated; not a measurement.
{"material": "P2₁/m HfSe₃(101) on Pnma Sb₂Se₃(100)", "family": "junctions of semiconductors and insulators", "design": {"substrate": "Sb2Se3", "film": "HfSe3", "fit": 1}, "method": "One abrupt interface between two stoichiometric slabs in vacuum, at 0 K, with the film strained to the substrate. Indices are on the axes of each space group's standard setting. Each crystal was relaxed beforehand in r²SCAN+rVV10 in VASP. The learned potential PET-MAD ranked its faces and endings, and with D3 chose the arrangement, and but for magnetic metals and some other magnets set the film's thinning and inner displacements and each slab's far face, which DFT holds as they are. r²SCAN+rVV10 in our DFT code (PAW, 480 eV, dipole correction) relaxed up to 6 Å on each side of the interface, and the same atoms of each slab alone, for up to three pairs of endings. The values are those of the pair with the highest work of separation less the cost of its two cuts, which is the potential's less what the bare slabs gain in DFT. Band edges are those of the unstrained bulk crystals in HSE06, plus any spin–orbit shift from r²SCAN in VASP, lined up by the atoms' potentials in each slab's middle, and followed to the interface along any field there.", "check_against_measurements": {"summary": "The valence offsets were compared with published measurements on 103 pairs, whatever face was measured, and the conduction offsets on 40, many of them derived from measured gaps. They were 0.91 and 0.93 eV off (root mean square). Half of the valence offsets were within 0.38 eV, but 19 missed by over 1 eV, and the worst by 3.9 eV. Sorted afterwards, those with a face that is said to be made neutral by a partly filled plane, or with a warning of a field, did no better than predicting no change, and those with a gap of over 6 eV were about 1.2 eV off. The work and the dipole are unchecked. About a fifth of the library was added after this comparison: most of its magnets, ordered alloys and semimetals, every crystal of over 24 atoms, and those with Pr, Nd or a noble gas.", "properties": {"valence offset": {"bar": "missed, with a mean error in a change of 0.92 eV, against a bar of 0.35 and 1.76 for predicting no change", "least_change_taken_as_resolved": "0.95 eV"}, "conduction offset": {"bar": "missed, with a mean error in a change of 0.70 eV, against a bar of 0.35 and 1.42 for predicting no change", "least_change_taken_as_resolved": "0.95 eV"}}}, "warnings": ["Nothing tests how far the two crystals would react in time, or whether this interface could be grown. Other faces, endings or oxygen contents can give very different values."], "substrate": {"formula": "Sb2Se3", "space_group": "Pnma", "lattice_lengths_A": [11.993, 3.991, 11.636], "face": "(100)", "cells_in_the_ending": 1, "outer_planes_before_relaxing": "Se, SbSe at 0.9 Å, SbSe at 2.0 Å, SbSe at 3.0 Å", "on_the_relaxed_bare_face": "each element's outermost atom lies at a depth of 0.0 Å for Se and 0.9 Å for Sb", "hse06_gap_eV": 1.34, "r2scan_rvv10_gap_without_spin_orbit_coupling_eV": 1.12, "spin_orbit_coupling_included": true, "bare_ionisation_energy_eV": 5.48, "bare_electron_affinity_eV": 4.14}, "film": {"formula": "HfSe3", "space_group": "P2_1/m", "lattice_lengths_A": [5.377, 3.723, 9.495], "face": "(101)", "cells_in_the_ending": 1, "outer_planes_before_relaxing": "Se₂, HfSe at 1.4 Å, HfSe at 1.9 Å", "on_the_relaxed_bare_face": "each element's outermost atom lies at a depth of 0.0 Å for Se and 1.6 Å for Hf", "note": "The lattice lengths are the unstrained crystal's, and the bare levels the strained film's.", "hse06_gap_eV": 0.83, "r2scan_rvv10_gap_without_spin_orbit_coupling_eV": 0.45, "spin_orbit_coupling_included": true, "bare_ionisation_energy_eV": 5.56, "bare_electron_affinity_eV": 4.73}, "fit": "3 cells of HfSe₃(101) on 3 of Sb₂Se₃(100), with [010] along [001], in 139.3 Å² and 240 atoms; the film is strained by +4.2% and +4.1% in the plane and −2.7% along its normal", "values": {"valence_offset_eV": 0.2, "conduction_offset_eV": -0.32, "work_of_separation_J_per_m2": 0.21, "shortest_distance_across_A": 2.83, "interface_dipole_eV": 0.28, "alignment": "straddling (type I), with the lower conduction edge in HfSe₃ and the higher valence edge in HfSe₃"}, "standard_errors": {}, "definitions": {"valence_offset_eV": "The film's valence edge less the substrate's.", "conduction_offset_eV": "The film's conduction edge less the substrate's.", "work_of_separation_J_per_m2": "The energy to part the interface into two relaxed slabs, with the film still strained.", "shortest_distance_across_A": "The shortest distance between an atom of the substrate and one of the film.", "interface_dipole_eV": "How far joining raises the film's levels against the substrate's, from where a common vacuum level puts them."}, "search": ["the learned potential PET-MAD, with D3's dispersion, relaxed 32 placings of 2 pairs of endings, and has a work of separation of 0.21 J/m² for this one", "Sb₂Se₃ ends, before relaxing and in one cell of its face, in Se, SbSe at 0.9 Å, SbSe at 2.0 Å, SbSe at 3.0 Å", "HfSe₃ ends, before relaxing and in one cell of its face, in Se₂, HfSe at 1.4 Å, HfSe at 1.9 Å"], "other_endings": ["in the same DFT with HfSe₃ ending in Se, HfSe at 1.9 Å (the cut goes through a plane of Se₂, and leaves it partly filled, with Se), which ranks 0.13 J/m² behind: valence offset −0.02 eV, conduction offset −0.53 eV, dipole −0.03 eV and work of separation 0.11 J/m², with a bare ionisation energy of 5.46 eV for HfSe₃ and Se–Se nearest across (its joined cell's furthest atom, of Se, moved 0.64 Å)"], "bonding": "shortest distance across 2.83 Å (Se–Se, the film's atom first); contacts within 1.17 times their covalent radii and 0.7 Å of both atoms' shortest: none", "structure": {"cell_A": [[0.0, 11.636, 0.0], [-11.974, 0.0, 0.0], [0.0, 0.0, 60.48]], "symbols": "Se Sb Se Se Sb Sb Se Se Sb Se Se Sb Se Se Sb Sb Se Se Sb Se Se Sb Se Se Sb Sb Se Se Sb Se Se Sb Se Se Sb Sb Se Se Sb Se Se Sb Se Se Sb Sb Se Se Sb Se Se Sb Se Se Sb Sb Se Se Sb Se Se Sb Se Se Sb Sb Se Se Sb Se Se Sb Se Se Sb Sb Se Se Sb Se Se Sb Se Se Sb Sb Se Se Sb Se Se Sb Se Se Sb Sb Se Se Sb Se Se Sb Se Se Sb Sb Se Se Sb Se Se Sb Se Se Sb Sb Se Se Sb Se Se Se Se Hf Hf Se Se Se Se Se Se Hf Hf Se Se Se Se Se Se Hf Hf Se Se Se Se Se Se Hf Hf Se Se Se Se Se Se Hf Hf Se Se Se Se Se Se Hf Hf Se Se Se Se Se Se Hf Hf Se Se Se Se Se Se Hf Hf Se Se Se Se Se Se Hf Hf Se Se Se Se Se Se Hf Hf Se Se Se Se Se Se Hf Hf Se Se Se Se Se Se Hf Hf Se Se Se Se Se Se Hf Hf Se Se Se Se Se Se Hf Hf Se Se Se Se Se Se Hf Hf Se Se Se", "substrate_atoms": 120, "positions_from_the_learned_potential_A": [[-6.99, 2.22, 7.28], [-5.0, 0.53, 8.15], [-5.0, 5.28, 8.1], [-6.99, 10.08, 9.28], [-6.99, 4.04, 9.34], [-4.99, 7.88, 10.26], [-4.99, 1.49, 10.53], [-6.99, 6.42, 11.36], [-6.99, 11.21, 11.61], [-4.99, 9.39, 12.43], [-6.99, 3.57, 13.39], [-4.99, 5.38, 14.17], [-4.99, 0.63, 14.38], [-6.99, 7.3, 15.27], [-6.99, 2.0, 15.55], [-4.99, 9.64, 16.27], [-4.99, 4.33, 16.55], [-6.99, 11.0, 17.44], [-6.99, 6.26, 17.65], [-4.99, 8.07, 18.43], [-6.99, 2.25, 19.38], [-4.99, 0.44, 20.16], [-4.99, 5.18, 20.37], [-6.99, 10.15, 21.26], [-6.99, 3.82, 21.54], [-4.99, 7.81, 22.26], [-4.99, 1.49, 22.54], [-6.99, 6.45, 23.43], [-6.99, 11.2, 23.65], [-4.99, 9.39, 24.42], [-7.02, 3.54, 25.34], [-4.98, 5.4, 26.19], [-4.99, 0.61, 26.45], [-6.93, 7.3, 27.29], [-6.99, 2.08, 27.52], [-4.98, 9.9, 28.46], [-5.0, 4.2, 28.5], [-6.98, 11.11, 29.71], [-7.03, 6.34, 29.68], [-4.98, 8.05, 30.57], [-3.0, 2.22, 7.28], [-1.01, 0.53, 8.15], [-1.0, 5.28, 8.1], [-2.99, 10.08, 9.28], [-3.0, 4.04, 9.34], [-1.0, 7.88, 10.26], [-1.0, 1.49, 10.53], [-3.0, 6.42, 11.36], [-3.0, 11.21, 11.61], [-1.0, 9.39, 12.43], [-2.99, 3.57, 13.39], [-1.0, 5.38, 14.17], [-1.0, 0.63, 14.38], [-2.99, 7.3, 15.27], [-2.99, 2.0, 15.55], [-1.0, 9.64, 16.27], [-1.0, 4.33, 16.55], [-2.99, 11.0, 17.44], [-2.99, 6.26, 17.65], [-1.0, 8.07, 18.43], [-2.99, 2.25, 19.38], [-1.0, 0.44, 20.16], [-1.0, 5.18, 20.37], [-2.99, 10.15, 21.26], [-2.99, 3.82, 21.54], [-1.0, 7.81, 22.26], [-1.0, 1.49, 22.54], [-2.99, 6.45, 23.43], [-2.99, 11.2, 23.65], [-1.0, 9.39, 24.42], [-2.98, 3.58, 25.36], [-1.03, 5.43, 26.21], [-0.97, 0.68, 26.36], [-3.06, 7.26, 27.24], [-3.02, 2.1, 27.56], [-1.01, 9.95, 28.1], [-0.99, 4.3, 28.56], [-2.91, 11.17, 29.53], [-3.04, 6.28, 29.67], [-1.11, 8.06, 30.18], [-10.98, 2.22, 7.28], [-8.99, 0.53, 8.15], [-8.99, 5.28, 8.1], [-10.98, 10.08, 9.28], [-10.98, 4.04, 9.34], [-8.99, 7.88, 10.26], [-8.98, 1.49, 10.53], [-10.98, 6.42, 11.36], [-10.98, 11.21, 11.61], [-8.98, 9.39, 12.43], [-10.98, 3.57, 13.39], [-8.98, 5.38, 14.17], [-8.98, 0.63, 14.38], [-10.98, 7.3, 15.27], [-10.98, 2.0, 15.55], [-8.98, 9.64, 16.27], [-8.98, 4.33, 16.55], [-10.98, 11.0, 17.44], [-10.98, 6.26, 17.65], [-8.98, 8.07, 18.43], [-10.98, 2.25, 19.38], [-8.98, 0.44, 20.16], [-8.98, 5.18, 20.37], [-10.98, 10.15, 21.26], [-10.98, 3.82, 21.54], [-8.98, 7.81, 22.26], [-8.98, 1.49, 22.54], [-10.98, 6.45, 23.43], [-10.98, 11.2, 23.65], [-8.98, 9.39, 24.42], [-10.95, 3.59, 25.39], [-8.97, 5.4, 26.17], [-8.98, 0.57, 26.43], [-10.95, 7.33, 27.21], [-10.94, 2.05, 27.53], [-8.92, 9.8, 28.36], [-8.98, 4.33, 28.55], [-11.0, 10.98, 29.52], [-11.02, 6.31, 29.58], [-8.95, 8.03, 30.48], [-4.01, 10.07, 53.2], [-1.09, 0.37, 52.84], [-9.71, 0.37, 51.95], [-11.71, 10.07, 51.59], [-3.5, 0.37, 51.31], [-5.46, 10.07, 51.34], [-1.98, 10.07, 50.08], [-10.77, 0.37, 49.85], [-7.41, 10.09, 48.81], [-4.34, 0.36, 48.53], [-0.79, 0.41, 47.45], [-2.74, 10.05, 47.4], [-6.8, 0.39, 46.95], [-8.76, 10.04, 46.88], [-5.2, 10.07, 45.85], [-2.12, 0.32, 45.51], [-10.65, 10.11, 44.55], [-7.56, 0.37, 44.22], [-4.0, 0.41, 43.17], [-5.96, 10.05, 43.12], [-10.01, 0.39, 42.66], [-11.97, 10.04, 42.6], [-8.41, 10.07, 41.56], [-5.33, 0.32, 41.23], [-1.89, 10.11, 40.27], [-10.78, 0.37, 39.94], [-7.22, 0.41, 38.89], [-9.18, 10.05, 38.83], [-1.25, 0.39, 38.38], [-3.21, 10.04, 38.31], [-11.63, 10.08, 37.28], [-8.57, 0.33, 36.96], [-5.2, 10.04, 35.76], [-1.99, 0.39, 35.68], [-10.44, 0.4, 34.46], [-0.43, 10.08, 34.52], [-4.19, 0.37, 34.1], [-6.17, 10.1, 33.59], [-2.75, 10.08, 32.93], [-11.91, 0.39, 32.62], [-4.01, 2.31, 53.2], [-1.09, 4.25, 52.84], [-9.71, 4.25, 51.95], [-11.71, 2.31, 51.59], [-3.5, 4.25, 51.31], [-5.46, 2.31, 51.34], [-1.98, 2.31, 50.08], [-10.77, 4.25, 49.85], [-7.41, 2.34, 48.81], [-4.34, 4.24, 48.53], [-0.79, 4.29, 47.45], [-2.74, 2.29, 47.4], [-6.8, 4.27, 46.95], [-8.76, 2.29, 46.88], [-5.2, 2.31, 45.85], [-2.12, 4.2, 45.51], [-10.65, 2.36, 44.55], [-7.56, 4.25, 44.22], [-4.0, 4.29, 43.17], [-5.96, 2.29, 43.12], [-10.01, 4.27, 42.66], [-11.97, 2.29, 42.6], [-8.41, 2.31, 41.56], [-5.33, 4.2, 41.23], [-1.89, 2.36, 40.27], [-10.78, 4.25, 39.94], [-7.22, 4.29, 38.89], [-9.18, 2.29, 38.83], [-1.25, 4.27, 38.38], [-3.21, 2.29, 38.31], [-11.62, 2.32, 37.26], [-8.57, 4.21, 36.96], [-5.16, 2.3, 35.83], [-1.98, 4.26, 35.67], [-10.43, 4.27, 34.43], [-0.44, 2.32, 34.47], [-4.21, 4.22, 34.11], [-6.19, 2.3, 33.71], [-2.81, 2.31, 32.84], [-11.87, 4.25, 32.58], [-4.01, 6.19, 53.2], [-1.09, 8.13, 52.84], [-9.71, 8.13, 51.95], [-11.71, 6.19, 51.59], [-3.5, 8.13, 51.31], [-5.46, 6.19, 51.34], [-1.98, 6.19, 50.08], [-10.77, 8.13, 49.85], [-7.41, 6.21, 48.81], [-4.34, 8.12, 48.53], [-0.79, 8.17, 47.45], [-2.74, 6.17, 47.4], [-6.8, 8.14, 46.95], [-8.76, 6.16, 46.88], [-5.2, 6.19, 45.85], [-2.12, 8.08, 45.51], [-10.65, 6.23, 44.55], [-7.56, 8.13, 44.22], [-4.0, 8.17, 43.17], [-5.96, 6.17, 43.12], [-10.01, 8.14, 42.66], [-11.97, 6.16, 42.6], [-8.41, 6.19, 41.56], [-5.33, 8.08, 41.23], [-1.89, 6.23, 40.27], [-10.78, 8.13, 39.94], [-7.22, 8.17, 38.89], [-9.18, 6.17, 38.83], [-1.25, 8.14, 38.38], [-3.21, 6.16, 38.31], [-11.63, 6.18, 37.27], [-8.55, 8.09, 36.95], [-5.19, 6.21, 35.75], [-2.01, 8.13, 35.66], [-10.46, 8.16, 34.68], [-0.41, 6.21, 34.51], [-4.23, 8.15, 34.0], [-6.17, 6.16, 33.61], [-2.75, 6.15, 32.92], [-11.74, 8.14, 32.68]], "relaxed_positions_A": [[-6.99, 2.22, 7.28], [-5.0, 0.53, 8.15], [-5.0, 5.28, 8.1], [-6.99, 10.08, 9.28], [-6.99, 4.04, 9.34], [-4.99, 7.88, 10.26], [-4.99, 1.49, 10.53], [-6.99, 6.42, 11.36], [-6.99, 11.21, 11.61], [-4.99, 9.39, 12.43], [-6.99, 3.57, 13.39], [-4.99, 5.38, 14.17], [-4.99, 0.63, 14.38], [-6.99, 7.3, 15.27], [-6.99, 2.0, 15.55], [-4.99, 9.64, 16.27], [-4.99, 4.33, 16.55], [-6.99, 11.0, 17.44], [-6.99, 6.26, 17.65], [-4.99, 8.07, 18.43], [-6.99, 2.25, 19.38], [-4.99, 0.44, 20.16], [-4.99, 5.18, 20.37], [-6.99, 10.15, 21.26], [-6.99, 3.82, 21.54], [-4.99, 7.81, 22.26], [-4.99, 1.49, 22.54], [-6.99, 6.45, 23.43], [-6.99, 11.2, 23.65], [-4.99, 9.39, 24.42], [-7.02, 3.53, 25.34], [-4.98, 5.39, 26.17], [-4.99, 0.61, 26.44], [-6.93, 7.28, 27.28], [-6.99, 2.08, 27.52], [-4.98, 9.92, 28.42], [-5.01, 4.2, 28.48], [-6.98, 11.11, 29.69], [-7.01, 6.38, 29.69], [-4.97, 8.08, 30.55], [-3.0, 2.22, 7.28], [-1.01, 0.53, 8.15], [-1.0, 5.28, 8.1], [-2.99, 10.08, 9.28], [-3.0, 4.04, 9.34], [-1.0, 7.88, 10.26], [-1.0, 1.49, 10.53], [-3.0, 6.42, 11.36], [-3.0, 11.21, 11.61], [-1.0, 9.39, 12.43], [-2.99, 3.57, 13.39], [-1.0, 5.38, 14.17], [-1.0, 0.63, 14.38], [-2.99, 7.3, 15.27], [-2.99, 2.0, 15.55], [-1.0, 9.64, 16.27], [-1.0, 4.33, 16.55], [-2.99, 11.0, 17.44], [-2.99, 6.26, 17.65], [-1.0, 8.07, 18.43], [-2.99, 2.25, 19.38], [-1.0, 0.44, 20.16], [-1.0, 5.18, 20.37], [-2.99, 10.15, 21.26], [-2.99, 3.82, 21.54], [-1.0, 7.81, 22.26], [-1.0, 1.49, 22.54], [-2.99, 6.45, 23.43], [-2.99, 11.2, 23.65], [-1.0, 9.39, 24.42], [-2.97, 3.56, 25.35], [-1.04, 5.43, 26.19], [-0.97, 0.68, 26.36], [-3.06, 7.25, 27.22], [-3.02, 2.1, 27.55], [-1.01, 9.95, 28.09], [-0.98, 4.32, 28.54], [-2.92, 11.17, 29.51], [-3.04, 6.3, 29.67], [-1.11, 8.08, 30.19], [-10.98, 2.22, 7.28], [-8.99, 0.53, 8.15], [-8.99, 5.28, 8.1], [-10.98, 10.08, 9.28], [-10.98, 4.04, 9.34], [-8.99, 7.88, 10.26], [-8.98, 1.49, 10.53], [-10.98, 6.42, 11.36], [-10.98, 11.21, 11.61], [-8.98, 9.39, 12.43], [-10.98, 3.57, 13.39], [-8.98, 5.38, 14.17], [-8.98, 0.63, 14.38], [-10.98, 7.3, 15.27], [-10.98, 2.0, 15.55], [-8.98, 9.64, 16.27], [-8.98, 4.33, 16.55], [-10.98, 11.0, 17.44], [-10.98, 6.26, 17.65], [-8.98, 8.07, 18.43], [-10.98, 2.25, 19.38], [-8.98, 0.44, 20.16], [-8.98, 5.18, 20.37], [-10.98, 10.15, 21.26], [-10.98, 3.82, 21.54], [-8.98, 7.81, 22.26], [-8.98, 1.49, 22.54], [-10.98, 6.45, 23.43], [-10.98, 11.2, 23.65], [-8.98, 9.39, 24.42], [-10.96, 3.58, 25.37], [-8.97, 5.39, 26.16], [-8.99, 0.59, 26.42], [-10.95, 7.33, 27.19], [-10.94, 2.07, 27.52], [-8.91, 9.81, 28.34], [-8.98, 4.33, 28.53], [-10.99, 10.97, 29.5], [-11.01, 6.34, 29.57], [-8.94, 8.07, 30.46], [-4.02, 10.07, 53.19], [-1.1, 0.37, 52.83], [-9.72, 0.37, 51.95], [-11.71, 10.07, 51.58], [-3.5, 0.37, 51.31], [-5.46, 10.06, 51.34], [-1.99, 10.06, 50.08], [-10.78, 0.37, 49.84], [-7.42, 10.09, 48.81], [-4.35, 0.36, 48.52], [-0.79, 0.41, 47.45], [-2.75, 10.05, 47.4], [-6.8, 0.39, 46.94], [-8.76, 10.04, 46.88], [-5.2, 10.07, 45.84], [-2.12, 0.32, 45.51], [-10.66, 10.11, 44.55], [-7.57, 0.37, 44.21], [-4.01, 0.41, 43.17], [-5.97, 10.05, 43.11], [-10.02, 0.39, 42.66], [-11.98, 10.04, 42.59], [-8.42, 10.07, 41.56], [-5.34, 0.32, 41.22], [-1.9, 10.11, 40.26], [-10.78, 0.37, 39.93], [-7.22, 0.41, 38.88], [-9.18, 10.05, 38.83], [-1.26, 0.39, 38.38], [-3.22, 10.04, 38.31], [-11.64, 10.08, 37.28], [-8.58, 0.33, 36.95], [-5.21, 10.05, 35.76], [-1.99, 0.38, 35.69], [-10.44, 0.39, 34.47], [-0.43, 10.07, 34.52], [-4.19, 0.36, 34.1], [-6.17, 10.09, 33.59], [-2.74, 10.08, 32.93], [-11.93, 0.39, 32.64], [-4.02, 2.31, 53.19], [-1.1, 4.25, 52.83], [-9.72, 4.25, 51.95], [-11.71, 2.31, 51.58], [-3.5, 4.25, 51.31], [-5.46, 2.31, 51.34], [-1.99, 2.31, 50.08], [-10.78, 4.25, 49.84], [-7.42, 2.33, 48.81], [-4.35, 4.24, 48.52], [-0.79, 4.29, 47.45], [-2.75, 2.29, 47.4], [-6.8, 4.26, 46.94], [-8.76, 2.28, 46.88], [-5.2, 2.31, 45.84], [-2.12, 4.2, 45.51], [-10.66, 2.35, 44.55], [-7.57, 4.25, 44.21], [-4.01, 4.29, 43.17], [-5.97, 2.29, 43.11], [-10.02, 4.26, 42.66], [-11.98, 2.28, 42.59], [-8.42, 2.31, 41.56], [-5.34, 4.2, 41.22], [-1.9, 2.35, 40.26], [-10.78, 4.25, 39.93], [-7.22, 4.29, 38.88], [-9.18, 2.29, 38.83], [-1.26, 4.26, 38.38], [-3.22, 2.28, 38.31], [-11.63, 2.32, 37.25], [-8.57, 4.21, 36.95], [-5.16, 2.31, 35.82], [-1.98, 4.26, 35.68], [-10.44, 4.26, 34.46], [-0.46, 2.32, 34.49], [-4.19, 4.22, 34.11], [-6.18, 2.29, 33.69], [-2.8, 2.31, 32.85], [-11.89, 4.25, 32.6], [-4.02, 6.19, 53.19], [-1.1, 8.13, 52.83], [-9.72, 8.13, 51.95], [-11.71, 6.19, 51.58], [-3.5, 8.13, 51.31], [-5.46, 6.19, 51.34], [-1.99, 6.19, 50.08], [-10.78, 8.13, 49.84], [-7.42, 6.21, 48.81], [-4.35, 8.12, 48.52], [-0.79, 8.17, 47.45], [-2.75, 6.17, 47.4], [-6.8, 8.14, 46.94], [-8.76, 6.16, 46.88], [-5.2, 6.19, 45.84], [-2.12, 8.08, 45.51], [-10.66, 6.23, 44.55], [-7.57, 8.13, 44.21], [-4.01, 8.17, 43.17], [-5.97, 6.17, 43.11], [-10.02, 8.14, 42.66], [-11.98, 6.16, 42.59], [-8.42, 6.19, 41.56], [-5.34, 8.08, 41.22], [-1.9, 6.23, 40.26], [-10.78, 8.13, 39.93], [-7.22, 8.17, 38.88], [-9.18, 6.17, 38.83], [-1.26, 8.14, 38.38], [-3.22, 6.16, 38.31], [-11.64, 6.18, 37.27], [-8.56, 8.09, 36.93], [-5.19, 6.21, 35.75], [-2.01, 8.12, 35.66], [-10.46, 8.14, 34.7], [-0.41, 6.21, 34.51], [-4.23, 8.15, 34.0], [-6.16, 6.16, 33.59], [-2.74, 6.16, 32.92], [-11.72, 8.15, 32.66]], "largest_force_eV_per_A": 0.028}, "run_times": ["structure search with the learned potential PET-MAD and D3 (240 atoms): 365 s on 16 vCPUs (AMD EPYC).", "r²SCAN+rVV10 potentials and edges of a bulk crystal in our DFT code, 2 runs (8 to 20 atoms): 6 to 27 s each on 16 vCPUs (AMD EPYC).", "HSE06 band edges of a bulk crystal in our DFT code, 2 runs (8 to 20 atoms): 15 to 43 s each on 16 vCPUs (AMD EPYC).", "r²SCAN+rVV10 relaxation of a slab in our DFT code, 5 runs (120 to 240 atoms): 366 to 1,468 s each on 16 vCPUs (Intel Xeon).", "r²SCAN+rVV10 single point of a slab in our DFT code, 5 runs (120 to 240 atoms): 118 to 727 s each on 16 vCPUs (Intel Xeon)."]}